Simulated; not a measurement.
{"formula": "LaPt4Al", "space_group": "Cmmm", "property": "orbital make-up of the electronic states", "method": {"name": "r²SCAN, with Löwdin's projections of the states", "program": "our DFT code", "known_error": "In our tests on 61 crystals, our DFT code and VASP agreed within 0.05 eV on a centre and 1 point on a share nine times in ten, but another choice of orbitals often changes a share by 10 to 60% of itself, and typically moves a centre by 0.1 eV, or by 0.3 for an early metal's d and 0.7 for a metal's p."}, "notes": ["Our DFT code projects the states on free atoms' orbitals, made orthogonal by Löwdin's method, and our own script averages over energy, so counts and shares are approximate.", "A shell's centre is the mean energy of the middle 80% of its filled states, over all its element's atoms, and its marks are the means around their 10% and 90% points. Its count includes its share of the bonds, so a formally empty shell has one too.", "Energies are from the Fermi level, and states are counted down to −12 eV, or −17 for La 5d and Al 3p. A shell may have gaps between its marks, so its centre is a mean and needn't be a level. Weight in a distant band can pull a mark far out, and the centre too.", "Densities of states are of both spins, and are converged to about 5%, except beside narrow peaks and in dips. Those at the Fermi level are averaged over about 0.1 eV, so beside a steep edge they take in its tail.", "The rest of the states lies in shells that aren't named, such as most elements' outer s, or in no orbital, as between the atoms. Most metals' empty p shells aren't projected on, so their neighbours' counts and shares take in part of that weight.", "The d shell of La is wide enough to take in part of the neighbours' states, so its weight in the filled states and at the Fermi level can be too high.", "The f shell of La is empty in the free atom, so its count is mixed in from other states, and its weight in the filled states and at the Fermi level depends much on the projection.", "These states are calculated without spin–orbit coupling, which would split Pt 5d."], "structure": {"cell": {"a": 5.646, "b": 8.858, "c": 4.396}, "sites": [["La", "2a", 0, 0, 0], ["Pt", "4f", 0.25, 0.25, 0.5], ["Pt", "4i", 0, 0.3391, 0], ["Al", "2c", 0.5, 0, 0.5]], "relaxed_in": "r²SCAN", "starting_structure": "a guess, made by putting other elements into another crystal's structure, and relaxing or resizing it with learned potentials"}, "values": {"filled_shells": {"La 5d": {"electrons_per_atom": 2.0, "centre_eV": -3.39, "lower_mark_eV": -6.4, "upper_mark_eV": -0.8}, "La 4f": {"electrons_per_atom": 0.2, "centre_eV": -2.41, "lower_mark_eV": -5.0, "upper_mark_eV": -0.6}, "Pt 5d": {"electrons_per_atom": 9.0, "centre_eV": -3.41, "lower_mark_eV": -5.6, "upper_mark_eV": -1.3}, "Al 3p": {"electrons_per_atom": 2.2, "centre_eV": -4.18, "lower_mark_eV": -7.3, "upper_mark_eV": -0.9}}, "states_at_the_fermi_level_per_eV_per_atom": 0.28, "mean_states_per_eV_per_atom_in_ranges_from_the_fermi_level": {"−1.5 to 0 eV": 0.7, "−0.3 to 0 eV": 0.27, "0 to 0.3 eV": 0.33, "0 to 1.5 eV": 0.47}, "shares_at_the_fermi_level_percent": {"Pt 5d": 47, "La 5d": 16, "Al 3p": 13, "La 4f": 2, "the rest": 22}, "states_at_the_fermi_level_per_eV_per_atom_of_its_element": {"La 5d": 0.26, "La 4f": 0.035, "Pt 5d": 0.2, "Al 3p": 0.23}}, "ground_state": {"method": "r²SCAN", "program": "our DFT code", "energy_above_hull_meV_per_atom": 0, "magnetic_order": "none"}, "notes_on_the_results": {"notes": ["Within 1.5 eV of the Fermi level the density of states, per eV and atom and averaged over about 0.1 eV, is highest (1.36) at −1.35 eV. Within 1.5 eV of the Fermi level it is lowest (0.26) at −0.05 eV."]}, "run_times": {"this_property": ["Our DFT code, r²SCAN single point with density of states (6 atoms, 8×8×8 k-mesh, 2,940-point k-mesh for the density of states): 14 s on 16 vCPUs (AMD EPYC)."]}}